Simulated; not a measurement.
{"series": "Grain boundaries in ZrN (rock salt): the misorientation of the (114) twin, on other planes through [1-10]", "what_changes": "the plane's inclination to (114)", "about": "These values are gathered from the members' own records, and the series may have further members that aren't given here. A pair of members is compared in the methods that have both. The methods disagree on it if two put it in opposite orders, each by more than any stated margin, and it's otherwise too close to tell if one is within that margin. Signs are counted likewise. A percentage is null where the mean size is within the margin. Agreement between methods doesn't show that they're right.", "quantities": [{"quantity": "the boundary's energy, in J/m²", "methods_and_checks": ["DFT at 0 K in the DFT code, on the lowest form that a search with potentials found, but for any that was set aside. r²SCAN relaxed it, and PBEsol and RPBE are single points, scaled to their own bulk volumes. The boundary has the crystal's own composition. The parted faces keep the boundary's repeat, with no larger reconstruction, and may keep part of the boundary. A larger repeat or a further search may find a weaker cut. Our energies of conducting compounds' boundaries have no lab check, as we found no usable measurement."], "members": [{"member": "0.0°, Σ9 (114)[1-10] symmetric tilt boundary", "r²SCAN": 2.28, "PBEsol": 2.71, "RPBE": 2.114}, {"member": "35.3°, Σ9 (111)/(-1-15)[1-10] asymmetric tilt boundary", "r²SCAN": 2.184, "PBEsol": 2.518, "RPBE": 1.918}, {"member": "90.0°, Σ9 (221)[1-10] symmetric tilt boundary", "r²SCAN": 2.142, "PBEsol": 2.426, "RPBE": 1.965}], "agreement": {"margin": 0.02, "all methods": {"on_each_member's_sign": {"agree": 3, "disagree": 0}, "on_each_pair's_order": {"agree": 2, "disagree": 1}}, "PBEsol against r²SCAN": {"on_each_member's_sign": {"agree": 3, "disagree": 0}, "on_each_pair's_order": {"agree": 3, "disagree": 0}, "mean_difference": 0.349, "mean_absolute_difference_as_percent_of_the_mean_size": 15.9, "mean_absolute_difference_in_changes_between_members_as_percent_of_their_mean_size": 105.8}, "RPBE against r²SCAN": {"on_each_member's_sign": {"agree": 3, "disagree": 0}, "on_each_pair's_order": {"agree": 2, "disagree": 1}, "mean_difference": -0.203, "mean_absolute_difference_as_percent_of_the_mean_size": 9.2, "mean_absolute_difference_in_changes_between_members_as_percent_of_their_mean_size": 72.5}}}, {"quantity": "the work of separation, in J/m²", "methods_and_checks": ["DFT at 0 K in the DFT code, on the lowest form that a search with potentials found, but for any that was set aside. r²SCAN relaxed it, and PBEsol and RPBE are single points, scaled to their own bulk volumes. The boundary has the crystal's own composition. The parted faces keep the boundary's repeat, with no larger reconstruction, and may keep part of the boundary. A larger repeat or a further search may find a weaker cut. Our energies of conducting compounds' boundaries have no lab check, as we found no usable measurement."], "members": [{"member": "0.0°, Σ9 (114)[1-10] symmetric tilt boundary", "r²SCAN": 2.0, "PBEsol": 1.98, "RPBE": 1.38}, {"member": "35.3°, Σ9 (111)/(-1-15)[1-10] asymmetric tilt boundary", "r²SCAN": 2.63, "PBEsol": 2.8, "RPBE": 2.11}, {"member": "90.0°, Σ9 (221)[1-10] symmetric tilt boundary", "r²SCAN": 3.04, "PBEsol": 3.34, "RPBE": 2.44}], "agreement": {"margin": 0.04, "all methods": {"on_each_member's_sign": {"agree": 3, "disagree": 0}, "on_each_pair's_order": {"agree": 3, "disagree": 0}}, "PBEsol against r²SCAN": {"on_each_member's_sign": {"agree": 3, "disagree": 0}, "on_each_pair's_order": {"agree": 3, "disagree": 0}, "mean_difference": 0.15, "mean_absolute_difference_as_percent_of_the_mean_size": 6.4, "mean_absolute_difference_in_changes_between_members_as_percent_of_their_mean_size": 30.8}, "RPBE against r²SCAN": {"on_each_member's_sign": {"agree": 3, "disagree": 0}, "on_each_pair's_order": {"agree": 3, "disagree": 0}, "mean_difference": -0.58, "mean_absolute_difference_as_percent_of_the_mean_size": 22.7, "mean_absolute_difference_in_changes_between_members_as_percent_of_their_mean_size": 9.6}}}, {"quantity": "the excess volume, in Å³/Å²", "methods_and_checks": ["DFT at 0 K in the DFT code, on the lowest form that a search with potentials found, but for any that was set aside. r²SCAN relaxed it, and PBEsol and RPBE are single points, scaled to their own bulk volumes. The boundary has the crystal's own composition. The parted faces keep the boundary's repeat, with no larger reconstruction, and may keep part of the boundary. A larger repeat or a further search may find a weaker cut. Our energies of conducting compounds' boundaries have no lab check, as we found no usable measurement."], "members": [{"member": "0.0°, Σ9 (114)[1-10] symmetric tilt boundary", "r²SCAN": 0.77}, {"member": "35.3°, Σ9 (111)/(-1-15)[1-10] asymmetric tilt boundary", "r²SCAN": 0.83}, {"member": "90.0°, Σ9 (221)[1-10] symmetric tilt boundary", "r²SCAN": 0.57}]}]}